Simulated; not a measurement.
{"title": "Electromigration barriers: the Al vacancy in Cu3Al", "crystal": {"formula": "Cu3Al", "structure": "space group Pmmn", "space group": "Pmmn (59)", "r²SCAN conventional cell's edges in Å, and its angles": [4.187, 5.139, 4.477, 90.0, 90.0, 90.0]}, "method": "Plane-wave PAW DFT in our DFT code, in a periodic cell of 128 sites, at the perfect crystal's lattice at 0 K, with no spin–orbit coupling or zero-point energy. The learned potential PET-MAD proposed the starting structures, and gives none of the values. Structures and vibrations are r²SCAN's, without spin, with 0.25 eV of Gaussian smearing and k-points about 0.26 Å⁻¹ apart. Energies are single points on an interpolated mesh that is three times as fine, extrapolated from 0.15 eV of smearing to none, each with a search for lower electronic and magnetic states at 0.38 Å⁻¹. PBEsol and RPBE take those structures, scaled to their own volumes of the crystal. The smooth cutoff's middle is 450 eV in r²SCAN and 360 eV in the others. Each energy is corrected to zero pressure, by r²SCAN's stress and bulk modulus. The vibrations of form 2, form 3, form 5, form 4, form 6, form 7, form 8, the saddle of hop 14, the saddle of hop 16 and the saddle of hop 17 were run separately, in 181 minutes on an H100, and aren't among its listed runs.", "lab_check": "This method missed its lab check. The main method differed from the measured values of 12 energies of vacancies' formation and migration by 12% on average; 5 elements' activation energies of self-diffusion by 3% on average; 5 elements' diffusion coefficients at high temperatures by a factor of 6.9 on average (all too low); 7 tracers' activation energies in compounds by 27% on average (5 too high); and 4 tracers' diffusion coefficients in compounds by a factor of 110 on average (all too low). Those are in Al, Co, Cu, Mo, MoSi2, Ni2Si, Ni3Al, NiAl, TiAl and W, and we found no firm value for Ru, Rh or Ir. Only the compounds' tracers were outside our limits. Compounds were taken as exactly stoichiometric, though a slight excess of one element can move their energies by more than these misses.", "our_tests": "In r²SCAN, in five or six crystals of high symmetry, cells of over twice the size moved 24 single defects' formation energies by 2% on average (0.13 eV at most), and 10 vacancies' barriers by 2% (0.08 eV). One of those cells' 9 searches for an interstitial missed its lowest form, by 0.2 eV. Denser k-points moved such energies by under 1% on average, and prefactors by up to threefold. A second search, on another potential, repeated 20 of 20 defects' barriers, and VASP's single points differed on 13 by under 1% on average (0.04 eV at most). A search can still miss a lower form or route. ", "about": "As this defect travels it carries 1 Al atom the other way. A migration barrier is the highest saddle of the lowest route found on which the defect advances without end, over the lowest form that has the same atoms, which needn't lie on that route. How much it carries depends on its number too, so the activation energy adds its formation energy, with atoms taken from or given to the bulk. That is an effective energy at 300 °C, with the chemical potentials that the bulk's single defects set at the exact composition. Rates are from classical harmonic transition-state theory, with the forms in equilibrium with each other, and are poor for barriers under about 0.15 eV. All methods use r²SCAN's vibrations of all the free atoms, in which any mode under 1.0 THz counts as that, but for a saddle's unstable one. Diffusion is that of a walk on the listed hops. A hop with no prefactor of its own takes that of r²SCAN's limiting one, and a form with no vibrations of its own takes the entropy of r²SCAN's lowest. The walk's count of parallel paths can be threefold off. The temperatures stand for a working chip, an accelerated test and the hottest step in making its wiring, at zero pressure. The current's force isn't calculated here. Lengths are in Å, volumes in Å³, charges in e and moments in μB. Bader charges are rough, and are left out where the program found their basins unstable. In r²SCAN the Al vacancy rests at 0 K as Cu vacancy and Cu on Al's site, which is 0.17 eV lower, and its barrier counts from there.", "search": {"about": "The potential tried hops of near atoms of either element into an empty site, and of two in a chain where one alone fell back. The defect had to stay within about 5 Å across, with at most three further misplaced atoms or empty sites. It sought no saddle over 7 eV. r²SCAN screened the likely hops by single points, and refined the lowest routes by climbing-image elastic bands.", "on the potential": {"forms": 33, "elastic bands": 93}, "in r²SCAN": {"single points": 56, "relaxations": 20, "elastic bands": 19}}, "effective formation energy of its lowest form, eV": {"r²SCAN": 1.35, "PBEsol": 1.41, "RPBE": 1.19, "spread": "0.22 eV, or 17% of their mean size"}, "binding energy of form 1 against its parts far apart (Cu vacancy and Cu on Al's site), in eV, positive if bound": {"r²SCAN": 0.01, "PBEsol": 0.01, "RPBE": 0.01}, "supercell": [[8.3747, 0.0, 8.9542], [8.3747, 0.0, -8.9542], [8.3747, 10.2772, 0.0]], "perfect crystal, in r²SCAN": {"Al": {"mean Bader charge": 1.69, "mean Bader volume": 6.9}, "Cu": {"mean Bader charge": -0.56, "mean Bader volume": 13.73}}, "forms, with energies over each method's lowest": [{"form": 1, "energy, eV": {"r²SCAN": 0.0, "PBEsol": 0.0, "RPBE": 0.0}, "in r²SCAN": {"parts": [{"part": "Cu vacancy", "site's multiplicity and symmetry": "2, mm2", "neighbours": {"Al": "2 at 2.48, 2 at 2.51", "Cu": "1 at 2.54, 5 at 2.57, 2 at 2.62"}, "neighbours in the perfect cell": {"Cu": "6 at 2.57, 2 at 2.59", "Al": "4 at 2.57"}, "neighbours' mean Bader charges": {"Al": 1.63, "Cu": -0.6}}, {"part": "Cu on Al's site", "neighbours": {"Cu": "10 at 2.56, 2 at 2.58"}, "Bader charge": 0.01, "Bader volume": 11.7}], "the parts' distances from each other, from an antisite's lattice site": [5.15], "structure": {"elements, in order": "Al31Cu96", "positions": [[10.4683, 2.5613, -7.4497], [4.1895, 0.0007, -1.503], [6.2756, 2.5647, -2.9785], [4.1948, 0.001, 2.9761], [6.2858, 2.5715, 1.499], [12.5598, 0.0009, -1.5031], [14.7026, 2.573, -2.9329], [12.564, 5.1387, -5.978], [14.6524, 7.7161, -7.4509], [8.3747, -0.0093, -1.5007], [10.4737, 2.5646, -2.9788], [8.3747, -0.0082, 2.9561], [10.4634, 2.5716, 1.499], [8.3745, 0.0923, 7.4487], [10.4213, 2.5732, 6.0207], [8.3747, 5.1444, -1.5094], [10.4702, 7.7144, -2.9752], [8.3746, 5.1563, 2.9522], [10.4715, 7.716, 1.5032], [16.7492, 5.0525, -1.5192], [18.8461, 7.7035, -2.9798], [12.5545, 0.0011, 2.9763], [14.6554, 2.5613, 1.5052], [12.5577, 5.1384, -1.5015], [14.6524, 7.7033, -2.9795], [12.56, 5.1387, 2.9762], [14.6562, 7.7035, 1.5031], [12.5662, 5.1386, 7.4527], [14.6537, 7.7145, 5.9789], [16.7494, 5.1295, 2.9847], [18.8424, 7.7035, 1.5031], [8.3746, 2.5519, -5.9683], [2.0849, 0.0011, 1.5017], [16.7496, -0.0006, 2.9828], [16.7491, 3.8324, 0.718], [10.4597, 1.2725, -5.2157], [10.4658, 3.8526, -5.2117], [4.1755, 2.5694, -1.4867], [6.2862, -0.0053, -2.9983], [12.5563, 1.2948, 5.2101], [12.5569, 3.8445, 5.2104], [6.2811, 1.2782, -0.7408], [6.2822, 3.8587, -0.7381], [12.5664, 2.5683, -5.9651], [6.2887, -0.0056, 1.4823], [4.1987, 1.2875, 0.7392], [4.1973, 3.8491, 0.7395], [6.2851, 1.2864, 3.7439], [14.6573, 3.8587, -5.2085], [12.5738, 2.5693, -1.487], [6.2981, 0.0279, 5.9831], [12.5679, 1.2949, -3.7441], [12.5672, 3.8443, -3.7438], [14.6588, 1.2876, -0.7114], [14.6555, 3.8527, -0.7124], [12.5593, 7.7097, -5.9634], [6.2847, 5.1474, 1.4865], [20.93, 6.4266, 0.7317], [20.9378, 8.991, 0.7315], [14.6622, 6.4193, -5.2057], [14.66, 9.0027, -5.2134], [8.3746, 2.5645, -1.4976], [10.4629, -0.005, -2.9986], [8.3747, 1.2719, -3.7538], [8.3747, 3.8393, -3.743], [10.4683, 1.2782, -0.7408], [10.4672, 3.8585, -0.7381], [8.3747, 2.5721, 2.9732], [10.4607, -0.0056, 1.4824], [8.3747, 1.2883, 0.7244], [8.3747, 3.852, 0.7229], [10.4642, 1.2865, 3.7439], [10.4665, 3.859, 3.7458], [16.7492, 1.2914, 0.7468], [10.4512, 0.0281, 5.983], [8.3744, 1.2912, 5.1819], [8.374, 3.8547, 5.1736], [2.0905, 1.2872, -0.7127], [18.8427, 3.853, -0.7134], [8.3746, 7.7328, -1.4916], [10.4647, 5.1397, -2.9893], [16.7493, 6.4324, 5.2076], [16.7492, 8.9944, 5.2192], [10.4658, 6.4275, -0.7346], [10.4585, 9.0098, -0.7318], [16.7491, 7.734, -5.9793], [10.4646, 5.1473, 1.4866], [8.3747, 6.4399, 0.7165], [8.3746, 9.0104, 0.7385], [10.4617, 6.4194, 3.7482], [18.8384, 9.0028, -5.2141], [16.7493, 7.6878, -1.5013], [10.4518, 5.1167, 5.9826], [16.7494, 6.4323, -3.7495], [16.7491, 8.9934, -3.7568], [18.8331, 6.4088, -0.734], [18.8401, 8.9895, -0.7405], [12.5571, 2.5684, 2.9895], [14.6643, 0.0012, 1.502], [12.5504, 1.2876, 0.7393], [12.5519, 3.8491, 0.7398], [6.2897, 1.2728, -5.2147], [14.6583, 3.8526, 3.7428], [12.5609, 7.708, -1.4885], [14.6721, 5.1163, -2.9714], [12.5693, 6.4214, -3.7401], [12.552, 8.9939, -3.7401], [14.6654, 6.4086, -0.7339], [14.6586, 8.9892, -0.7405], [12.5647, 7.7097, 2.9908], [14.6596, 5.1317, 1.4968], [12.5687, 6.4264, 0.7317], [12.5609, 8.9909, 0.7314], [14.6537, 6.4176, 3.7486], [14.6643, 9.0024, 3.7502], [20.9376, 7.7082, -1.4886], [14.6593, 5.1399, 5.9649], [12.5545, 6.4215, 5.214], [12.5718, 8.994, 5.2141], [6.2835, 6.4277, -0.7345], [23.04, 9.0099, -0.7318], [16.7492, 7.6995, 2.9834], [18.839, 5.1316, 1.4966], [16.7493, 6.4049, 0.723], [16.7493, 8.9689, 0.7243], [10.4702, 6.4176, -5.2056], [18.8343, 9.0022, 3.7503]]}}}, {"form": 2, "energy, eV": {"r²SCAN": 0.0, "PBEsol": 0.0, "RPBE": 0.0}, "in r²SCAN": {"parts": [{"part": "Cu vacancy", "site's multiplicity and symmetry": "2, mm2"}, "Cu on Al's site"], "the parts' distances from each other, from an antisite's lattice site": [4.91], "its vibrations' entropy over form 1's, with thermal expansion, in k": 0.0, "its share of these defects at 300 °C": 0.33}}, {"form": 3, "energy, eV": {"r²SCAN": 0.02, "PBEsol": 0.01, "RPBE": 0.02}, "in r²SCAN": {"parts": [{"part": "Cu vacancy", "site's multiplicity and symmetry": "2, mm2"}, "Cu on Al's site"], "the parts' distances from each other, from an antisite's lattice site": [3.65], "its vibrations' entropy over form 1's, with thermal expansion, in k": 0.0, "its share of these defects at 300 °C": 0.11}}, {"form": 4, "energy, eV": {"r²SCAN": 0.02, "PBEsol": 0.01, "RPBE": 0.01}, "in r²SCAN": {"parts": [{"part": "Cu vacancy", "site's multiplicity and symmetry": "4, m.."}, "Cu on Al's site"], "the parts' distances from each other, from an antisite's lattice site": [4.45], "its vibrations' entropy over form 1's, with thermal expansion, in k": 0.2, "its share of these defects at 300 °C": 0.13}}, {"form": 5, "energy, eV": {"r²SCAN": 0.04, "PBEsol": 0.05, "RPBE": 0.02}, "in r²SCAN": {"parts": [{"part": "Cu vacancy", "site's multiplicity and symmetry": "2, mm2"}, "Cu on Al's site"], "the parts' distances from each other, from an antisite's lattice site": [2.57], "its vibrations' entropy over form 1's, with thermal expansion, in k": 0.0, "its share of these defects at 300 °C": 0.08}}, {"form": 6, "energy, eV": {"r²SCAN": 0.04, "PBEsol": 0.06, "RPBE": 0.02}, "in r²SCAN": {"parts": [{"part": "Cu vacancy", "site's multiplicity and symmetry": "2, mm2"}, "Cu on Al's site"], "the parts' distances from each other, from an antisite's lattice site": [2.57], "its vibrations' entropy over form 1's, with thermal expansion, in k": 0.1, "its share of these defects at 300 °C": 0.08}}, {"form": 7, "energy, eV": {"r²SCAN": 0.09, "PBEsol": 0.1, "RPBE": 0.06}, "in r²SCAN": {"parts": [{"part": "Cu vacancy", "site's multiplicity and symmetry": "4, m.."}, "Cu on Al's site"], "the parts' distances from each other, from an antisite's lattice site": [2.59], "its vibrations' entropy over form 1's, with thermal expansion, in k": 0.3, "its share of these defects at 300 °C": 0.04}}, {"form": 8, "energy, eV": {"r²SCAN": 0.1, "PBEsol": 0.1, "RPBE": 0.06}, "in r²SCAN": {"parts": [{"part": "Cu vacancy", "site's multiplicity and symmetry": "4, m.."}, "Cu on Al's site"], "the parts' distances from each other, from an antisite's lattice site": [2.57], "its vibrations' entropy over form 1's, with thermal expansion, in k": 0.3, "its share of these defects at 300 °C": 0.06}}, {"form": 9, "energy, eV": {"r²SCAN": 0.17, "PBEsol": 0.24, "RPBE": 0.1}, "in r²SCAN": {"parts": ["Al vacancy"]}}, {"form": 10, "energy, eV": {"r²SCAN": 0.37, "PBEsol": 0.39, "RPBE": 0.31}, "in r²SCAN": {"parts": [{"part": "Cu vacancy", "site's multiplicity and symmetry": "2, mm2"}, {"part": "Al on Cu's site", "site's multiplicity and symmetry": "4, m.."}, "Cu on Al's site", "Cu on Al's site"], "the parts' distances from each other, from an antisite's lattice site": [2.57, 2.57, 2.57, 2.59, 2.57, 3.63]}}, {"form": 11, "energy, eV": {"r²SCAN": 0.38, "PBEsol": 0.39, "RPBE": 0.32}, "in r²SCAN": {"parts": [{"part": "Cu vacancy", "site's multiplicity and symmetry": "4, m.."}, {"part": "Al on Cu's site", "site's multiplicity and symmetry": "2, mm2"}, "Cu on Al's site", "Cu on Al's site"], "the parts' distances from each other, from an antisite's lattice site": [2.57, 2.59, 2.57, 2.57, 2.57, 3.63]}}, {"form": 12, "energy, eV": {"r²SCAN": 0.41, "PBEsol": 0.47, "RPBE": 0.34}, "in r²SCAN": {"parts": [{"part": "Cu vacancy", "site's multiplicity and symmetry": "2, mm2"}, {"part": "Al on Cu's site", "site's multiplicity and symmetry": "2, mm2"}, "Cu on Al's site", "Cu on Al's site"], "the parts' distances from each other, from an antisite's lattice site": [3.64, 2.57, 2.57, 2.57, 2.57, 3.63]}}, {"form": 13, "energy, eV": {"r²SCAN": 0.42, "PBEsol": 0.46, "RPBE": 0.35}, "in r²SCAN": {"parts": [{"part": "Cu vacancy", "site's multiplicity and symmetry": "2, mm2"}, {"part": "Al on Cu's site", "site's multiplicity and symmetry": "4, m.."}, "Cu on Al's site", "Cu on Al's site"], "the parts' distances from each other, from an antisite's lattice site": [2.59, 2.57, 2.57, 2.59, 2.57, 3.63]}}, {"form": 14, "energy, eV": {"r²SCAN": 0.44, "PBEsol": 0.47, "RPBE": 0.36}, "in r²SCAN": {"parts": [{"part": "Cu vacancy", "site's multiplicity and symmetry": "2, mm2"}, {"part": "Al on Cu's site", "site's multiplicity and symmetry": "4, m.."}, "Cu on Al's site", "Cu on Al's site"], "the parts' distances from each other, from an antisite's lattice site": [2.59, 2.57, 2.57, 2.57, 2.57, 4.19]}}, {"form": 15, "energy, eV": {"r²SCAN": 0.44, "PBEsol": 0.52, "RPBE": 0.35}, "in r²SCAN": {"parts": ["Al vacancy", {"part": "Al on Cu's site", "site's multiplicity and symmetry": "4, m.."}, "Cu on Al's site"], "the parts' distances from each other, from an antisite's lattice site": [2.57, 4.19, 2.57]}}, {"form": 16, "energy, eV": {"r²SCAN": 0.46, "PBEsol": 0.48, "RPBE": 0.37}, "in r²SCAN": {"parts": [{"part": "Cu vacancy", "site's multiplicity and symmetry": "4, m.."}, {"part": "Al on Cu's site", "site's multiplicity and symmetry": "2, mm2"}, "Cu on Al's site", "Cu on Al's site"], "the parts' distances from each other, from an antisite's lattice site": [2.59, 2.59, 2.57, 2.57, 2.57, 3.63]}}, {"form": 17, "energy, eV": {"r²SCAN": 0.47, "PBEsol": 0.51, "RPBE": 0.38}, "in r²SCAN": {"parts": [{"part": "Cu vacancy", "site's multiplicity and symmetry": "4, m.."}, {"part": "Al on Cu's site", "site's multiplicity and symmetry": "4, m.."}, "Cu on Al's site", "Cu on Al's site"], "the parts' distances from each other, from an antisite's lattice site": [3.66, 2.57, 2.59, 2.59, 2.57, 3.63]}}, {"form": 18, "energy, eV": {"r²SCAN": 0.48, "PBEsol": 0.54, "RPBE": 0.38}, "in r²SCAN": {"parts": ["Al vacancy", {"part": "Al on Cu's site", "site's multiplicity and symmetry": "4, m.."}, "Cu on Al's site"], "the parts' distances from each other, from an antisite's lattice site": [2.57, 3.63, 2.59]}}, {"form": 19, "energy, eV": {"r²SCAN": 0.49, "PBEsol": 0.56, "RPBE": 0.39}, "in r²SCAN": {"parts": ["Al vacancy", {"part": "Al on Cu's site", "site's multiplicity and symmetry": "2, mm2"}, "Cu on Al's site"], "the parts' distances from each other, from an antisite's lattice site": [2.57, 3.63, 2.57]}}, {"form": 20, "energy, eV": {"r²SCAN": 0.5, "PBEsol": 0.56, "RPBE": 0.4}, "in r²SCAN": {"parts": ["Al vacancy", {"part": "Al on Cu's site", "site's multiplicity and symmetry": "2, mm2"}, "Cu on Al's site"], "the parts' distances from each other, from an antisite's lattice site": [2.57, 3.63, 2.57]}}], "hops, with energies likewise": [{"hop": 1, "from form": 5, "to form": 9, "moves": ["Cu goes 2.45 Å along about ⟨010⟩, from Al's site to Cu's site"], "saddle, eV": {"r²SCAN": 0.75, "PBEsol": 0.79, "RPBE": 0.61}}, {"hop": 2, "from form": 19, "to form": 6, "moves": ["Al goes 2.27 Å along about ⟨010⟩, from Cu's site to Al's site"], "saddle, eV": {"r²SCAN": 0.82, "PBEsol": 0.79, "RPBE": 0.66}}, {"hop": 3, "from form": 18, "to form": 7, "moves": ["Al goes 2.33 Å, from Cu's site to Al's site"], "saddle, eV": {"r²SCAN": 0.84, "PBEsol": 0.79, "RPBE": 0.67}}, {"hop": 4, "from form": 20, "to form": 5, "moves": ["Al goes 2.36 Å, from Cu's site to Al's site"], "saddle, eV": {"r²SCAN": 0.84, "PBEsol": 0.81, "RPBE": 0.68}}, {"hop": 5, "from form": 10, "to form": 11, "moves": ["Al goes 2.18 Å, from Cu's site to Cu's site"], "saddle, eV": {"r²SCAN": 0.85, "PBEsol": 0.75, "RPBE": 0.7}}, {"hop": 6, "from form": 8, "to form": 5, "moves": ["Cu goes 2.53 Å, from Cu's site to Cu's site"], "saddle, eV": {"r²SCAN": 0.9, "PBEsol": 0.89, "RPBE": 0.73}}, {"hop": 7, "from form": 6, "to form": 7, "moves": ["Cu goes 2.54 Å, from Cu's site to Cu's site"], "saddle, eV": {"r²SCAN": 0.89, "PBEsol": 0.88, "RPBE": 0.73}}, {"hop": 8, "from form": 15, "to form": 8, "moves": ["Al goes 2.41 Å, from Cu's site to Al's site"], "saddle, eV": {"r²SCAN": 0.91, "PBEsol": 0.88, "RPBE": 0.74}}, {"hop": 9, "from form": 16, "to form": 13, "moves": ["Al goes 2.37 Å along about ⟨012⟩, from Cu's site to Cu's site"], "saddle, eV": {"r²SCAN": 1.02, "PBEsol": 0.96, "RPBE": 0.84}}, {"hop": 10, "from form": 12, "to form": 20, "moves": ["Cu goes 2.43 Å along about ⟨010⟩, from Al's site to Cu's site"], "saddle, eV": {"r²SCAN": 1.08, "PBEsol": 1.14, "RPBE": 0.9}, "r²SCAN Vineyard prefactor from form 1, THz": 4.1}, {"hop": 11, "from form": 19, "to form": 12, "moves": ["Cu goes 2.49 Å, from Cu's site to Al's site"], "saddle, eV": {"r²SCAN": 1.12, "PBEsol": 1.17, "RPBE": 0.93}, "r²SCAN Vineyard prefactor from form 1, THz": 5.1}, {"hop": 12, "from form": 11, "to form": 12, "moves": ["Cu goes 2.52 Å along about ⟨012⟩, from Cu's site to Cu's site"], "saddle, eV": {"r²SCAN": 1.12, "PBEsol": 1.14, "RPBE": 0.93}}, {"hop": 13, "from form": 17, "to form": 18, "moves": ["Cu goes 2.51 Å along about ⟨01-2⟩, from Al's site to Cu's site"], "saddle, eV": {"r²SCAN": 1.14, "PBEsol": 1.18, "RPBE": 0.95}}, {"hop": 14, "from form": 18, "to form": 10, "moves": ["Cu goes 2.55 Å along about ⟨010⟩, from Cu's site to Al's site"], "saddle, eV": {"r²SCAN": 1.22, "PBEsol": 1.29, "RPBE": 1.0}, "r²SCAN Vineyard prefactor from form 1, THz": 4.4}, {"hop": 15, "from form": 12, "to form": 16, "moves": ["Cu goes 2.52 Å, from Cu's site to Cu's site"], "saddle, eV": {"r²SCAN": 1.2, "PBEsol": 1.19, "RPBE": 1.01}}, {"hop": 16, "from form": 15, "to form": 14, "moves": ["Cu goes 2.55 Å, from Cu's site to Al's site"], "saddle, eV": {"r²SCAN": 1.21, "PBEsol": 1.28, "RPBE": 1.0}, "r²SCAN Vineyard prefactor from form 1, THz": 4.8}, {"hop": 17, "from form": 13, "to form": 17, "moves": ["Cu goes 2.53 Å, from Cu's site to Cu's site"], "saddle, eV": {"r²SCAN": 1.2, "PBEsol": 1.2, "RPBE": 1.01}, "r²SCAN Vineyard prefactor from form 1, THz": 4.7}, {"hop": 18, "from form": 9, "to form": 9, "moves": ["Al goes 3.59 Å along about ⟨2-21⟩, from Al's site to Al's site"], "saddle, eV": {"r²SCAN": 3.33, "PBEsol": 3.37, "RPBE": 2.81}}, {"hop": 19, "from form": 9, "to form": 9, "moves": ["Al goes 4.45 Å, from Al's site to Al's site"], "saddle, eV": {"r²SCAN": 4.4, "PBEsol": 4.53, "RPBE": 3.72}, "r²SCAN Vineyard prefactor from form 1, THz": 11.0}], "directions": {"along a": {"the hops in one period of r²SCAN's route, each in some orientation and sense": [11, 10, 4, 4, 10, 11, 2, 7, 7, 2], "limiting hop": {"r²SCAN": 11, "PBEsol": 11, "RPBE": 11}, "migration barrier, eV": {"r²SCAN": 1.12, "PBEsol": 1.17, "RPBE": 0.93, "spread": "0.23 eV, or 22% of their mean size"}, "form 1 isn't on this route, whose barrier from its own lowest form is, in eV": {"r²SCAN": 1.08, "PBEsol": 1.11, "RPBE": 0.91}, "each method's limiting saddle over the plain Al vacancy, eV": {"r²SCAN": 0.95, "PBEsol": 0.92, "RPBE": 0.83}, "activation energy, with its formation, eV": {"r²SCAN": 2.47, "PBEsol": 2.57, "RPBE": 2.12, "spread": "0.45 eV, or 19% of their mean size"}, "r²SCAN migration volume": 2.8, "rates": {"r²SCAN unstable mode, i THz": 2.5, "r²SCAN Vineyard prefactor from form 1, in the fixed cell, THz": 5.1, "prefactor with thermal expansion, as used, THz": 22.0, "log10 of the passages over one such saddle each way, per second, over the number of defects in the lowest form": {"100 °C": {"r²SCAN": -1.8, "PBEsol": -2.4, "RPBE": 0.8, "spread": 3.2}, "300 °C": {"r²SCAN": 3.5, "PBEsol": 3.1, "RPBE": 5.1, "spread": 2.0}, "400 °C": {"r²SCAN": 5.0, "PBEsol": 4.6, "RPBE": 6.4, "spread": 1.8}}}, "log10 of the defect's own diffusion coefficient at 300 °C, in cm²/s": {"r²SCAN": -12.4, "PBEsol": -12.9, "RPBE": -10.8}, "limiting saddle, in r²SCAN": {"moving atoms": [{"element": "Cu", "off the straight line": 0.01, "neighbours": {"Cu": "4 at 2.37 to 2.39, 1 at 2.72, 1 at 2.76", "Al": "1 at 2.65, 1 at 2.72"}, "Bader charge": -0.08, "Bader volume": 14.2}], "structure": {"elements, in order": "Al31Cu96", "positions": [[10.4005, 0.2297, -7.4487], [4.1831, 0.0091, -1.5104], [6.2832, 2.5658, -2.9772], [4.2635, 0.0101, 3.0158], [6.2715, 2.57, 1.5071], [12.5611, -0.0136, -1.4871], [14.6634, 2.5749, -2.989], [12.5687, 5.1303, -5.9836], [14.6469, 7.7123, -7.4543], [8.3746, -0.004, -1.487], [10.4748, 2.5656, -2.9396], [8.3814, -0.0204, 2.9717], [10.4725, 2.5631, 1.5015], [8.37, -0.0094, 7.4029], [10.4674, 2.5789, 5.9579], [8.372, 5.1364, -1.4883], [10.4679, 7.7199, -2.9643], [8.3768, 5.1607, 2.9702], [10.4669, 7.6907, 1.5067], [16.7442, 5.1549, -1.5593], [18.841, 7.7023, -2.976], [12.5562, -0.0054, 2.9772], [14.7291, 2.5698, 1.5469], [12.5608, 5.1506, -1.4828], [14.6543, 7.718, -2.9825], [12.5504, 5.1458, 2.9806], [14.6539, 7.7018, 1.5], [12.5539, 5.1261, 7.4566], [14.6621, 7.6981, 5.9797], [16.7564, 4.998, 2.9445], [18.8441, 7.6677, 1.509], [9.4252, 2.5826, -6.7175], [0.0014, 0.1368, 2.9567], [16.6755, 1.2604, 0.6055], [16.6944, 3.9061, 0.5983], [10.5278, 1.2175, -5.0955], [10.5212, 3.9122, -5.0943], [4.1795, 2.5713, -1.4797], [6.2922, 0.0033, -2.9994], [12.5545, 1.2904, 5.2154], [12.5535, 3.8478, 5.2201], [6.2849, 1.28, -0.7405], [6.2866, 3.8537, -0.735], [12.4999, 2.57, -5.9791], [6.2976, -0.0083, 1.4832], [4.1868, 1.2934, 0.7284], [4.1742, 3.8284, 0.7318], [6.2988, 1.29, 3.7373], [14.6538, 3.8635, -5.2192], [12.5534, 2.5699, -1.471], [6.282, -0.0106, 5.9475], [12.5898, 1.2952, -3.7106], [12.5855, 3.8536, -3.7164], [14.6269, 1.2855, -0.7601], [14.6284, 3.8546, -0.7522], [12.5659, 7.7067, -5.9692], [6.287, 5.1418, 1.4881], [20.9132, 6.3982, 0.7404], [20.9368, 8.975, 0.735], [14.6541, 6.432, -5.2174], [14.6825, 9.0267, -5.2246], [8.3765, 2.5624, -1.4858], [10.4692, -0.0212, -2.9494], [8.3839, 1.2957, -3.7597], [8.3774, 3.8245, -3.7481], [10.4658, 1.2658, -0.717], [10.4634, 3.8585, -0.7193], [8.3774, 2.5692, 2.9819], [10.466, -0.0179, 1.4889], [8.371, 1.2835, 0.7408], [8.3698, 3.8459, 0.7426], [10.4718, 1.2753, 3.7324], [10.4705, 3.8634, 3.7283], [16.7455, 2.575, -1.5353], [10.4695, -0.0012, 5.9603], [8.3826, 1.2844, 5.1921], [8.3762, 3.8593, 5.186], [2.0882, 1.3308, -0.7433], [18.8334, 3.8397, -0.7241], [8.3767, 7.704, -1.484], [10.4686, 5.1535, -2.9423], [16.7599, 6.3924, 5.1934], [16.755, 8.9607, 5.1982], [10.4666, 6.4331, -0.7228], [10.4568, 9.0314, -0.698], [16.7436, 7.7533, -5.9771], [10.4654, 5.1358, 1.4864], [8.3704, 6.4354, 0.729], [8.3769, 8.9981, 0.7582], [10.4645, 6.4402, 3.7339], [18.8378, 9.0146, -5.238], [16.7479, 7.7184, -1.5031], [10.4667, 5.1487, 5.9411], [16.7458, 6.4577, -3.7643], [16.7608, 9.033, -3.7812], [18.8311, 6.3866, -0.7161], [18.8426, 8.9704, -0.7223], [12.5748, 2.5676, 2.9918], [14.6546, 0.012, 1.5024], [12.5712, 1.2888, 0.7455], [12.5685, 3.8416, 0.7473], [6.2861, 1.2876, -5.2015], [14.6448, 3.8538, 3.7655], [12.5547, 7.7214, -1.4825], [14.6514, 5.1539, -3.0022], [12.5497, 6.4286, -3.7455], [12.5685, 8.9888, -3.7518], [14.6635, 6.418, -0.7285], [14.6435, 9.0009, -0.7326], [12.5708, 7.714, 2.9909], [14.6435, 5.1264, 1.5044], [12.5664, 6.4388, 0.7386], [12.5346, 9.0162, 0.7578], [14.6702, 6.395, 3.7431], [14.6769, 8.9758, 3.7425], [20.9337, 7.6942, -1.4874], [14.6602, 5.1328, 5.9745], [12.5707, 6.4222, 5.2103], [12.5546, 8.9831, 5.2134], [6.2721, 6.4178, -0.7265], [23.0396, 9.0018, -0.7287], [16.7515, 7.6626, 2.9758], [18.828, 5.0017, 1.5197], [16.7557, 6.4157, 0.736], [16.7514, 8.9652, 0.7312], [10.4632, 6.4204, -5.204], [18.8416, 8.9828, 3.7387]]}}}, "along b": {"the hops in one period of r²SCAN's route, each in some orientation and sense": [11, 10, 4, 1, 1, 4, 10, 11, 2, 2], "limiting hop": {"r²SCAN": 11, "PBEsol": 11, "RPBE": 11}, "energies and rates": "the same as along a", "log10 of the defect's own diffusion coefficient at 300 °C, in cm²/s": {"r²SCAN": -12.3, "PBEsol": -12.8, "RPBE": -10.8}}, "along c": {"the hops in one period of r²SCAN's route, each in some orientation and sense": [19, 18], "limiting hop": {"r²SCAN": 19, "PBEsol": 19, "RPBE": 19}, "migration barrier, eV": {"r²SCAN": 4.4, "PBEsol": 4.53, "RPBE": 3.72, "spread": "0.80 eV, or 19% of their mean size"}, "form 1 isn't on this route, whose barrier from its own lowest form is, in eV": {"r²SCAN": 4.24, "PBEsol": 4.28, "RPBE": 3.62}, "activation energy, with its formation, eV": {"r²SCAN": 5.76, "PBEsol": 5.93, "RPBE": 4.91, "spread": "1.02 eV, or 18% of their mean size"}, "r²SCAN migration volume": 17.6, "rates": {"r²SCAN unstable mode, i THz": 4.2, "r²SCAN Vineyard prefactor from form 1, in the fixed cell, THz": 11.0, "prefactor with thermal expansion, as used, THz": 89000.0, "log10 of the passages over one such saddle each way, per second, over the number of defects in the lowest form": {"100 °C": {"r²SCAN": -42.5, "PBEsol": -44.2, "RPBE": -33.4, "spread": 10.8}, "300 °C": {"r²SCAN": -21.8, "PBEsol": -22.9, "RPBE": -15.8, "spread": 7.1}, "400 °C": {"r²SCAN": -16.0, "PBEsol": -16.9, "RPBE": -10.9, "spread": 6.0}}}, "log10 of the defect's own diffusion coefficient at 300 °C, in cm²/s": {"r²SCAN": -37.2, "PBEsol": -38.3, "RPBE": -31.4}, "limiting saddle, in r²SCAN": {"moving atoms": [{"element": "Al", "off the straight line": 0.0, "neighbours": {"Cu": "2 at 2.17, 2 at 2.37, 2 at 2.69, 2 at 2.77"}, "Bader charge": 1.73, "Bader volume": 7.9}], "structure": {"elements, in order": "Al31Cu96", "positions": [[10.4761, 2.5443, -7.4445], [4.1805, 0.0247, -1.5103], [7.3255, 1.285, -4.4785], [4.1467, 0.0126, 3.0122], [6.2527, 2.5963, 1.5109], [12.6439, -0.0126, -1.4439], [14.6821, 2.5901, -3.0265], [12.5635, 5.1385, -5.979], [14.6657, 7.7367, -7.4337], [8.3271, -0.0839, -1.2036], [10.6779, 2.7264, -2.9024], [8.3478, -0.0213, 3.0271], [10.3858, 2.582, 1.4433], [8.4032, -0.0272, 7.4431], [10.5092, 2.5572, 5.9414], [8.3648, 5.1094, -1.5204], [10.4667, 7.7074, -2.9746], [8.3447, 5.2375, 2.9863], [10.447, 7.7331, 1.5269], [16.7712, 5.1832, -1.5362], [18.844, 7.6647, -2.9728], [12.3512, -0.159, 2.9026], [14.7052, 2.6526, 1.2032], [12.561, 5.1637, -1.5257], [14.6675, 7.748, -2.992], [12.5606, 5.1833, 2.9731], [14.6335, 7.6634, 1.5365], [12.5834, 5.1134, 7.4272], [14.6851, 7.6094, 5.9678], [16.7373, 5.0988, 2.9921], [18.8441, 7.6829, 1.5262], [8.3588, 2.6137, -6.15], [2.0416, 0.0071, 1.5442], [16.7803, 1.2693, 0.7032], [16.7888, 3.8984, 0.6591], [10.326, 1.2831, -5.1173], [10.4799, 3.8552, -5.1997], [4.2401, 2.562, -1.5447], [6.2987, -0.0438, -2.8042], [12.7049, 1.2859, 5.1174], [12.5714, 3.8356, 5.1855], [6.2515, 1.2999, -0.7037], [6.2607, 3.8667, -0.7182], [12.5454, 2.5605, -5.9379], [6.2557, -0.017, 1.5167], [4.1769, 1.2891, 0.7454], [4.178, 3.8327, 0.7289], [6.2732, 1.275, 3.7273], [14.6648, 3.8998, -5.2304], [12.6476, 2.5674, -1.4263], [6.3104, -0.0236, 5.9268], [12.5981, 1.2944, -3.7196], [12.6294, 3.8895, -3.7574], [14.7155, 1.2609, -0.8408], [14.6839, 3.9322, -0.8458], [12.5617, 7.6688, -5.9694], [6.2601, 5.1802, 1.5084], [20.9445, 6.4068, 0.7166], [20.9223, 8.9292, 0.6975], [14.6556, 6.5119, -5.2065], [14.6423, 9.1975, -5.2063], [8.3411, 2.6405, -1.2738], [10.7151, -0.1656, -2.9432], [8.9255, 1.2273, -3.0117], [8.3867, 3.6487, -3.7482], [10.4751, 1.2796, -0.7891], [10.4833, 3.9175, -0.6975], [8.3452, 2.5928, 3.0278], [10.3822, 0.0018, 1.4264], [8.3147, 1.3076, 0.8413], [8.3441, 3.9188, 0.8065], [10.4319, 1.2747, 3.7192], [10.3813, 3.9194, 3.7476], [16.7747, 2.5862, -1.5164], [10.4851, 0.0089, 5.9376], [8.3825, 1.2944, 5.2272], [8.3739, 3.8958, 5.2145], [2.105, 1.2802, -0.7464], [18.8644, 3.8397, -0.7558], [8.3952, 7.6662, -1.5086], [10.4687, 5.1766, -2.9846], [16.7493, 6.3342, 5.2068], [16.7399, 8.9464, 5.2306], [10.4605, 6.4398, -0.7165], [10.4779, 9.0139, -0.7291], [16.7278, 7.8675, -5.9444], [10.4658, 5.1653, 1.5166], [8.3648, 6.4485, 0.7289], [8.3954, 8.9793, 0.7176], [10.4552, 6.4541, 3.7498], [18.8339, 9.0116, -5.1855], [16.746, 7.7143, -1.4722], [10.473, 5.1341, 5.9622], [16.7508, 6.516, -3.7628], [16.7809, 9.1329, -3.7016], [18.8582, 6.3878, -0.7197], [18.8494, 8.9462, -0.7173], [12.3125, 2.7373, 2.9436], [14.6912, -0.0715, 1.2752], [12.5555, 1.2894, 0.7894], [12.5565, 3.8999, 0.7179], [5.7249, 1.3431, -5.9443], [14.6235, 3.7135, 3.6996], [12.555, 7.7277, -1.4996], [14.6775, 5.1968, -3.0219], [12.5677, 6.4506, -3.7497], [12.5504, 8.9907, -3.7541], [14.6533, 6.4348, -0.7397], [14.6167, 8.9484, -0.6591], [12.5572, 7.7134, 2.9924], [14.6591, 5.1321, 1.472], [12.5467, 6.4589, 0.7199], [12.5408, 9.0068, 0.7555], [14.654, 6.3305, 3.7631], [14.6557, 8.9508, 3.7403], [20.9395, 7.6808, -1.5164], [14.6768, 4.9793, 5.9438], [12.5744, 6.3938, 5.2045], [12.6477, 8.9288, 5.2073], [6.2913, 6.3976, -0.7289], [23.0605, 8.9277, -0.8059], [16.7269, 7.6496, 3.022], [18.85, 5.1187, 1.4999], [16.7517, 6.4119, 0.74], [16.7209, 8.914, 0.8458], [10.4623, 6.3954, -5.2041], [18.7749, 8.9561, 3.7582]]}}}}, "for reference, copper's vacancy, calculated alike": {"migration barrier, eV": {"r²SCAN": 0.81, "PBEsol": 0.82, "RPBE": 0.69}, "activation energy, with its formation, eV": {"r²SCAN": 1.96, "PBEsol": 2.07, "RPBE": 1.68}}, "run_times": ["r²SCAN relaxation of the crystal, and its stresses in each functional, in our DFT code (8 atoms): 138 s on 16 vCPUs (AMD EPYC).", "r²SCAN relaxation in our DFT code (128 atoms): 7 s on one H200.", "r²SCAN single point, with a search for lower electronic states, in our DFT code (128 atoms): 22 s on one H200.", "PBEsol single point, with a search for lower electronic states, in our DFT code (128 atoms): 14 s on one H200.", "RPBE single point, with a search for lower electronic states, in our DFT code (128 atoms): 14 s on one H200.", "r²SCAN vibrations in our DFT code, 2 runs (128 atoms): 21 s each on one H200.", "search for forms and paths on a learned potential (127 atoms): 945 s on 16 vCPUs (Intel Xeon).", "r²SCAN single points on proposed structures in our DFT code, 10 runs (127 atoms): 83 to 513 s each on 16 vCPUs (AMD EPYC).", "r²SCAN relaxation in our DFT code, 5 runs (127 atoms): 40 to 121 s each on 16 vCPUs (AMD EPYC, Intel Xeon).", "r²SCAN relaxation in our DFT code, 15 runs (127 atoms): 8 to 14 s each on one H100.", "r²SCAN climbing-image elastic band in our DFT code, 7 runs (127 atoms): 349 to 1,759 s each on 16 vCPUs (AMD EPYC, Intel Xeon).", "r²SCAN climbing-image elastic band in our DFT code, 12 runs (127 atoms): 22 to 38 s each on one H100.", "r²SCAN single point, with a search for lower electronic states, in our DFT code, 27 runs (127 atoms): 357 to 1,990 s each on 16 vCPUs (AMD EPYC, Intel Xeon).", "PBEsol single point, with a search for lower electronic states, in our DFT code, 25 runs (127 atoms): 190 to 1,037 s each on 16 vCPUs (AMD EPYC, Intel Xeon).", "RPBE single point, with a search for lower electronic states, in our DFT code, 26 runs (127 atoms): 193 to 2,466 s each on 16 vCPUs (AMD EPYC, Intel Xeon).", "r²SCAN vibrations, for some of the atoms, in our DFT code, 25 runs (127 atoms): 140 to 190 s each on one H100.", "PBEsol single point, with a search for lower electronic states, in our DFT code, 14 runs (127 atoms): 17 to 23 s each on one H100.", "RPBE single point, with a search for lower electronic states, in our DFT code, 13 runs (127 atoms): 17 to 27 s each on one H100.", "r²SCAN single point, with a search for lower electronic states, in our DFT code, 12 runs (127 atoms): 25 to 34 s each on one H100."]}